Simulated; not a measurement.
{"title": "Diffusion of Cl through Ni₃Al, as an interstitial", "series": ["Cl in intermetallic compounds, between the sites", "Light impurities in Ni₃Al, between the sites"], "method": "Plane-wave PAW DFT in VASP 6.6.1, in a neutral periodic cell of the ideal crystal, of fixed size, with no spin–orbit coupling. The supercells have no spin, though PBEsol tested the guest's main structures for a moment. The learned potentials PET-MAD-S 1.6 and PET-OMat-S 1.0 proposed structures and shaped the optimiser's steps, and give none of the values. r²SCAN relaxed them with quicker settings: a coarse 2×2×2 k-mesh, a smearing of 0.2 eV, a cutoff of 400 eV, and softer PAW datasets, some with fewer semicore shells. Those also gave the guest's force constants, by central differences with the host held still. Its final energies are single points at 500 eV, with the recommended or harder datasets, on a 6×6×6 mesh in the coarse mesh's density (Harris's energy), extrapolated from a smearing of 0.1 eV to none. For those each structure was given any symmetry that it had within 0.1 Å, and stretched to those datasets' lattice, which was relaxed at 800 eV. r²SCAN+rVV10, PBEsol and RPBE gave single points at those structures on the coarse mesh, stretched to each one's own lattice (for r²SCAN+rVV10 only to first order, by the pressure), and take r²SCAN's correction for the mesh and its force constants. Each relaxed its own gases and elements.", "search": "Between them the potentials found 12 forms and tried 106 paths. r²SCAN's runs on those that could matter numbered 12 for single points, 2 for relaxations and 2 for searches for saddles. Each new saddle that converged was followed down to its ends. Twenty random cases were searched again, harder and from another seed but with the same potentials. They gave no path that was over 0.02 eV (1%) lower. The guest may push out a host atom that stays near, but the crystal has no other defect. In a real film, grain boundaries are often much faster than the lattice.", "definitions": "A migration barrier is the highest saddle of the lowest path found on which the guest can travel without end in those directions, over its lowest form. Directions are on the conventional cell's three axes. The diffusivity is a lone interstitial's, from harmonic transition-state theory for each hop found, summed over the crystal's network of them. It counts only the guest's own vibrations, and leaves out the host's, tunnelling, recrossing, expansion, melting and changes of phase. The theory fails where a barrier is under a few kT, and an error of 0.1 eV is 0.75 decades at 400 °C. The activation energy and D₀ are those of the tangent to ln D against 1/kT. The permeability is the interstitials' steady flux times a film's thickness, with 1 bar of each named gas on one side and no guest on the other. It assumes a dilute solution, surfaces in equilibrium with the gases, and that no compound of the guest forms, so under a reactive gas it's only a coefficient, to be scaled down to the guest's real activity. A relaxation volume is the defect's swelling of the crystal at a fixed shape: the rise in the cell's pressure times its volume, over the bulk modulus for an even scaling of the perfect crystal. A free crystal's can differ much where the crystal is anisotropic or its atoms shift under pressure, and a small one even in sign. The strain energy is roughly what the even swelling would release, and hasn't been taken off.", "known_errors": "We found no sound measurement for this sort of guest and host, so these values are unchecked. In tests, a still finer mesh moved barriers by up to 0.04 eV (3%) in eight cases, harder datasets at 600 eV by up to 0.01 eV (1%) in six, and a self-consistent density by as much in five. The fine mesh's own correction can be 0.2 eV (about 10%), so the path that the coarse one chose may not be quite the lowest. The cell's size wasn't tested. Relaxation volumes come from the coarse mesh, and were up to 12% off for five interstitials, and probably about 20% for copper's vacancy, though one doubtful test gave 50%. A hop that seemed to lie well under the highest had only one single point, which can miss its top.", "doubts": ["With spin, r²SCAN makes this crystal ferromagnetic. These runs leave that out.", "Some of these results are doubtful; see the notes after them."], "host": {"name": "Ni₃Al", "structure": "Cu₃Au type", "space_group": "Pm-3m (221)", "r²SCAN lattice constants, Å": [3.523, 3.523, 3.523], "r²SCAN bulk modulus, under a uniform stretch with no relaxation, GPa": 203, "supercell": "108 sites, about 11 Å or more from their images", "formation energy, eV per atom": {"r²SCAN": -0.42, "r²SCAN+rVV10": -0.41, "PBEsol": -0.45, "RPBE": -0.42}, "r²SCAN mean Bader charges, e": {"Ni": -0.68, "Al": 2.03}}, "traps": "In r²SCAN, the Al vacancy binds this guest by 3.81 eV. In r²SCAN, the Ni vacancy binds this guest by 3.55 eV. With vacancies in equilibrium, r²SCAN has at most about 10^-14 of the guests as interstitials at 400 °C. So a measured diffusivity would be that much lower, unless the guest moves faster with vacancies, which wasn't calculated. Such traps lower the effective diffusivity, but not the steady permeation by interstitials.", "values": {"migration barrier in all three dimensions, eV": {"static": {"r²SCAN": 1.17, "r²SCAN+rVV10": 1.19, "PBEsol": 1.35, "RPBE": 0.98}, "with zero-point energies": {"r²SCAN": 1.14, "r²SCAN+rVV10": 1.17, "PBEsol": 1.32, "RPBE": 0.95}}, "agreement": "r²SCAN, r²SCAN+rVV10, PBEsol and RPBE put the lowest static barrier from 0.98 to 1.35 eV, a spread of 32% of r²SCAN's value.", "diffusivity": {"log₁₀ D, with D in m²/s": {"100 °C": {"r²SCAN": -22.0, "r²SCAN+rVV10": -22.4, "PBEsol": -24.5, "RPBE": -19.5}, "400 °C": {"r²SCAN": -15.1, "r²SCAN+rVV10": -15.2, "PBEsol": -16.4, "RPBE": -13.7}, "800 °C": {"r²SCAN": -11.8, "r²SCAN+rVV10": -11.9, "PBEsol": -12.7, "RPBE": -10.9}}, "activation energy at 400 °C, eV": {"r²SCAN": 1.16, "r²SCAN+rVV10": 1.19, "PBEsol": 1.34, "RPBE": 0.97}, "log₁₀ D₀ at 400 °C, with D₀ in m²/s": {"r²SCAN": -6.4, "r²SCAN+rVV10": -6.4, "PBEsol": -6.4, "RPBE": -6.4}}, "log₁₀ of the permeability, in atoms m⁻¹ s⁻¹": {"under Cl₂": {"100 °C": {"r²SCAN": -53.7, "r²SCAN+rVV10": -52.6, "PBEsol": -48.7, "RPBE": -51.6}, "400 °C": {"r²SCAN": -21.7, "r²SCAN+rVV10": -21.1, "PBEsol": -19.0, "RPBE": -20.5}, "800 °C": {"r²SCAN": -6.9, "r²SCAN+rVV10": -6.5, "PBEsol": -5.1, "RPBE": -6.1}}, "under HCl and H₂": {"100 °C": {"r²SCAN": -67.0, "r²SCAN+rVV10": -65.8, "PBEsol": -61.5, "RPBE": -64.0}, "400 °C": {"r²SCAN": -29.3, "r²SCAN+rVV10": -28.6, "PBEsol": -26.3, "RPBE": -27.6}, "800 °C": {"r²SCAN": -11.7, "r²SCAN+rVV10": -11.3, "PBEsol": -9.8, "RPBE": -10.7}}}}, "the lowest form, in r²SCAN": {"form": "The guest lies 1.58 Å from the nearest site, which is one of Ni.", "guest's nearest atoms' distances, Å": {"Ni": [1.99, 1.99, 1.99, 2.1, 2.1, 2.1]}, "guest's Bader charge, e": -0.72, "guest's Bader volume, Å³": 11.7, "quanta of the guest's vibrations, meV": [42, 54, 54], "relaxation volume, Å³": 21.9, "strain energy of the fixed cell, eV": 0.26, "atoms around the guest (x y z from it, Å)": "Ni -1.93 -0.36 -0.36; Ni 0.36 1.93 -0.36; Ni 0.36 -0.36 1.93; Ni 0.22 -0.22 -2.08; Ni 0.22 -2.08 -0.22; Ni 2.08 -0.22 -0.22; Al -1.61 1.61 1.61; Al -1.62 1.62 -2.04; Al -1.62 -2.04 1.62; Al 2.04 1.62 1.62; Al -1.61 -2.06 -2.06; Al 2.06 1.61 -2.06; Al 2.06 -2.06 1.61; Al 2.01 -2.01 -2.01"}, "the highest saddle for travel in all three dimensions, in r²SCAN": {"on a hop in which": "the guest moves 2.17 Å", "form": "The guest lies 1.31 Å from the nearest site, which is one of Ni.", "guest's nearest atoms' distances, Å": {"Ni": [1.95, 1.95, 2.09], "Al": [2.2]}, "guest's Bader charge, e": -0.82, "guest's Bader volume, Å³": 13.4, "quanta of the guest's vibrations across the path, meV": [36, 65], "relaxation volume, Å³": 23.7, "strain energy of the fixed cell, eV": 0.3, "atoms around the guest (x y z from it, Å)": "Ni -1.11 -0.53 -1.51; Ni 1.51 -0.53 1.11; Ni 1.05 1.48 -1.05; Al -0.95 1.73 0.95; Ni 0.97 -2.16 -0.97; Al -0.86 -2.34 0.86; Ni -2.55 -0.42 0.75; Ni -0.75 -0.42 2.55; Ni 0.99 -0.40 -2.80; Ni 2.80 -0.40 -0.99; Ni -2.60 1.39 -1.01; Ni 1.01 1.39 2.60; Al -0.83 1.46 -2.82; Al 2.82 1.46 0.83; Ni -0.81 3.16 -1.00; Ni 1.00 3.16 0.81"}, "path": {"about": "These hops can be repeated without end, with any steps between forms that differ by under 0.35 Å, which are taken to have no barrier and aren't listed. Energies here are r²SCAN's with the quicker settings, which can be 0.1 eV or more off, over form A, which is the lowest. A form with no energy wasn't fully relaxed in DFT, and its shape may be a learned potential's.", "forms": {"A": {"energy, eV": 0.0, "form": "The guest lies 1.58 Å from the nearest site, which is one of Ni.", "guest's nearest atoms' distances, Å": {"Ni": [1.99, 1.99, 1.99, 2.1, 2.1, 2.1]}}, "B": {"energy, eV": null, "form": "The guest lies 1.73 Å from the nearest site, which is one of Ni.", "guest's nearest atoms' distances, Å": {"Ni": [2.06, 2.06, 2.07, 2.07], "Al": [2.22, 2.24]}}}, "hops": [{"from": "A", "to": "B", "in which": "the guest moves 2.17 Å", "top, eV": 1.18}, {"from": "B", "to": "A", "in which": "the guest moves 2.17 Å", "top, eV": 1.18}]}, "notes_on_the_results": {"doubts": ["The fixed cell holds 0.26 eV of strain with the lowest interstitial, and in a larger one its energy would probably be lower by half of that or more.", "The fixed cell holds 0.30 eV of strain with the highest saddle, and in a larger one its energy would probably be lower by half of that or more."]}, "run_times": ["a perfect crystal, relaxed in r²SCAN in VASP, 4 runs (1 to 4 atoms): 50 to 210 s each on 32 vCPUs (AMD EPYC, Intel Xeon).", "a perfect crystal, relaxed in PBEsol in VASP, 3 runs (1 to 4 atoms): 27 to 46 s each on 32 vCPUs (AMD EPYC, Intel Xeon).", "a perfect crystal, relaxed in RPBE in VASP, 3 runs (1 to 4 atoms): 27 to 111 s each on 32 vCPUs (AMD EPYC, Intel Xeon).", "a perfect crystal, relaxed in r²SCAN+rVV10 in VASP, 3 runs (1 to 4 atoms): 52 to 128 s each on 32 vCPUs (AMD EPYC, Intel Xeon).", "a reference gas, relaxed in r²SCAN in VASP, with its vibrations, 3 runs (2 atoms): 197 to 272 s each on 16 vCPUs (AMD EPYC).", "a reference gas, relaxed in PBEsol in VASP, with its vibrations, 3 runs (2 atoms): 118 to 195 s each on 16 vCPUs (AMD EPYC).", "a reference gas, relaxed in RPBE in VASP, with its vibrations, 3 runs (2 atoms): 90 to 118 s each on 16 vCPUs (AMD EPYC).", "a reference gas, relaxed in r²SCAN+rVV10 in VASP, with its vibrations, 3 runs (2 atoms): 550 to 918 s each on 16 vCPUs (AMD EPYC).", "single points in r²SCAN and r²SCAN+rVV10 in VASP, with Bader charges by critic2, and r²SCAN's levels on the fine mesh, 4 runs (108 to 109 atoms): 2,007 to 4,389 s each on 32 vCPUs (AMD EPYC, Intel Xeon).", "a PBEsol single point in VASP, on the coarse mesh, 4 runs (108 to 109 atoms): 553 to 996 s each on 16 vCPUs (AMD EPYC, Intel Xeon).", "a RPBE single point in VASP, on the coarse mesh, 4 runs (108 to 109 atoms): 727 to 1,098 s each on 16 vCPUs (AMD EPYC).", "a search for forms and paths with the learned potential PET-MAD-S 1.6, which only proposes structures (109 atoms): 1,619 s on 8 vCPUs (AMD EPYC).", "a search for forms and paths with the learned potential PET-OMat-S 1.0, which only proposes structures (109 atoms): 967 s on 8 vCPUs (Intel Xeon).", "the choice of the next runs, with any further paths from the learned potential PET-MAD-S 1.6, 6 runs: 2 to 6 s each on 4 vCPUs (AMD EPYC, Intel Xeon).", "a r²SCAN single point in VASP, to screen a proposed structure, 12 runs (109 atoms): 613 to 1,406 s each on 16 vCPUs (AMD EPYC, Intel Xeon).", "a r²SCAN relaxation in VASP, with the guest's force constants, 2 runs (109 atoms): 1,744 to 2,095 s each on 32 vCPUs (AMD EPYC).", "a r²SCAN search for a saddle in VASP, with the guest's force constants and a descent to its ends, 2 runs (109 atoms): 7,658 to 8,325 s each on 32 vCPUs (AMD EPYC, Intel Xeon).", "PBEsol single points in VASP, with and without spin, 2 runs (109 atoms): 2,409 to 4,855 s each on 16 vCPUs (AMD EPYC)."]}